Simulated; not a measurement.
{"material": "Fm-3m Ag(111) on P6₃/mmc K₃Bi(0001)", "family": "metals on semiconductors and insulators", "design": {"substrate": "K3Bi", "film": "Ag", "fit": 1}, "method": "One abrupt interface between two stoichiometric slabs in vacuum, at 0 K, with the film strained to the substrate. Indices are on the axes of each space group's standard setting. Each crystal was relaxed beforehand in r²SCAN+rVV10 in VASP. The learned potential PET-MAD ranked its faces and endings, and with D3 chose the arrangement, and but for magnetic metals and some other magnets set the film's thinning and inner displacements and each slab's far face, which DFT holds as they are. r²SCAN+rVV10 in our DFT code (PAW, 480 eV, dipole correction) relaxed up to 6 Å on each side of the interface, and the same atoms of each slab alone, for up to three pairs of endings. The values are those of the pair with the highest work of separation less the cost of its two cuts, which is the potential's less what the bare slabs gain in DFT. Band edges are those of the unstrained bulk crystals in HSE06, plus any spin–orbit shift, lined up by the atoms' potentials in each slab's middle, and followed to the interface along any field there. The spin–orbit shifts of K₃Bi are HSE06's own, on that build. They're how far the whole zone's edges move, against the mean potential, when the coupling is turned on.", "check_against_measurements": {"summary": "The barriers were compared with published measurements on 249 pairs, whatever face was measured and with a pair's two barriers related by its measured gap, and were 0.45 eV off for electrons and 0.53 for holes (root mean square), with the largest misses on wide gaps. Their differences between two substrates under one metal beat predicting none, though for electrons only narrowly without the gaps of over 5 eV, but those between two metals on one substrate didn't: they were 0.44 eV off against 0.38, though 70% of those measured at 0.2 eV or more had the right sign. The works were compared with those of 62 pairs, mostly from liquid drops on ceramics or glass and then raised by 28% (the median by which the solid metals' calculated surface energies exceed their liquids' measured surface tensions), and were 0.76 J/m² too high on average, most of all on nitrides, SiC and diamond, and their differences were worse than predicting none (1.04 against 0.54 J/m²). The dipole is unchecked. Where two metals' barriers were calculated to differ by 0.65 eV or more, the measured difference was typically a third of that, so a ranking of metals is the calculation's, and may not hold in real contacts. The 25 electron barriers that were calculated at 0.6 eV or less, with 1.5 eV or more for holes, were 0.5 eV too low on average. About a fifth of the library was added after this comparison: most of its magnets, ordered alloys and semimetals, every crystal of over 24 atoms, and those with Pr, Nd or a noble gas. Eleven electron barriers with those metals, seven of them Cr's, were then 0.77 eV off, or 0.43 without Cr on BN, which was 2.2 eV too low. Three more were stopped unfinished.", "properties": {"electron barrier": {"bar": "missed, with an error in a change of substrate of 0.63 eV, against a bar of 0.40 and 1.31 for predicting no change", "least_change_taken_as_resolved": "0.65 eV"}, "hole barrier": {"bar": "missed, with an error in a change of substrate of 0.80 eV, against a bar of 0.40 and 1.71 for predicting no change", "least_change_taken_as_resolved": "0.8 eV"}}, "failed": {"a barrier's change between two metals on one substrate": "an error of 0.44 eV, against a bar of 0.40 and 0.38 for predicting no change", "work of separation": "an error in a change of 1.04 J/m², against a bar of 0.45 and 0.54 for predicting no change"}}, "known_limit": "Against measurements of liquid metals on crystals with a gap, this method's works of separation did worse than predicting no change. They are those of ideal, clean faces, and can be many times the measured ones, above all on diamond, SiC and nitrides.", "warnings": ["Nothing tests how far the two crystals would react in time, or whether this interface could be grown. Other faces, endings or oxygen contents can give very different values."], "caution": "Some of these results are doubtful; see the notes after them.", "substrate": {"formula": "K3Bi", "space_group": "P6_3/mmc", "lattice_lengths_A": [6.129, 6.129, 10.856], "face": "(0001)", "cells_in_the_ending": 1, "outer_planes_before_relaxing": "K, KBi at 1.8 Å", "on_the_relaxed_bare_face": "each element's outermost atom lies at a depth of 0.0 Å for K and 1.8 Å for Bi", "hse06_gap_eV": 0.06, "r2scan_rvv10_gap_without_spin_orbit_coupling_eV": 0.44, "spin_orbit_coupling_included": true, "bare_ionisation_energy_eV": 2.25, "bare_electron_affinity_eV": 2.19}, "film": {"formula": "Ag", "space_group": "Fm-3m", "lattice_lengths_A": [4.083, 4.083, 4.083], "face": "(111)", "cells_in_the_ending": 1, "outer_planes_before_relaxing": "Ag, Ag at 2.4 Å", "note": "The lattice lengths are the unstrained crystal's, and the bare levels the strained film's.", "bare_work_function_eV": 4.44}, "fit": "13 cells of Ag(111) on 3 of K₃Bi(0001), with [3-41] along [1-100], in 97.6 Å² and 125 atoms; the film is strained by +2.0% and +2.0% in the plane and −1.4% along its normal", "values": {"electron_barrier_eV": -0.37, "hole_barrier_eV": 0.43, "work_of_separation_J_per_m2": 0.62, "shortest_distance_across_A": 2.99, "interface_dipole_eV": 2.61}, "standard_errors": {"electron_barrier_eV": 0.37, "hole_barrier_eV": 0.37, "interface_dipole_eV": 0.37}, "definitions": {"electron_barrier_eV": "The substrate's conduction edge less the Fermi level.", "hole_barrier_eV": "The Fermi level less the substrate's valence edge.", "work_of_separation_J_per_m2": "The energy to part the interface into two relaxed slabs, with the film still strained.", "shortest_distance_across_A": "The shortest distance between an atom of the substrate and one of the film.", "interface_dipole_eV": "How far joining raises the film's levels against the substrate's, from where a common vacuum level puts them.", "standard_errors": "Rough allowances for tied endings, a field in a slab, charge in r²SCAN's bands or a semimetal's gap on the k-mesh. They aren't statistical, and leave out the method's own error."}, "search": ["the learned potential PET-MAD, with D3's dispersion, relaxed 32 placings, and has a work of separation of 0.59 J/m² for this one", "K₃Bi ends, before relaxing and in one cell of its face, in K, KBi at 1.8 Å"], "other_endings": [], "bonding": "shortest distance across 2.99 Å (Ag–K, the film's atom first); contacts within 1.17 times their covalent radii and 0.7 Å of both atoms' shortest: Ag–K 16.4 per nm² at 2.99–3.69 Å, Ag–Bi 1.0 per nm² at 3.11 Å", "structure": {"cell_A": [[0.0, 10.615, 0.0], [-9.193, -5.308, 0.0], [0.0, 0.0, 50.4]], "symbols": "K K Bi K K K Bi K K K Bi K K K Bi K K K Bi K K K Bi K K K Bi K K K Bi K K K Bi K K K Bi K K K Bi K K K Bi K K K Bi K K K Bi K K K Bi K Ag Ag Ag Ag Ag Ag Ag Ag Ag Ag Ag Ag Ag Ag Ag Ag Ag Ag Ag Ag Ag Ag Ag Ag Ag Ag Ag Ag Ag Ag Ag Ag Ag Ag Ag Ag Ag Ag Ag Ag Ag Ag Ag Ag Ag Ag Ag Ag Ag Ag Ag Ag Ag Ag Ag Ag Ag Ag Ag Ag Ag Ag Ag Ag Ag", "substrate_atoms": 60, "positions_from_the_learned_potential_A": [[-6.12, 3.54, 6.82], [-6.12, 0.0, 8.66], [-3.06, 1.77, 8.58], [-6.13, 3.54, 10.46], [-3.06, 1.77, 12.27], [-6.13, -0.0, 14.08], [-6.13, 3.54, 14.08], [-3.06, 1.77, 15.9], [-6.13, 3.54, 17.7], [-6.13, -0.0, 19.51], [-3.06, 1.77, 19.51], [-6.13, 3.54, 21.33], [-3.06, 1.77, 23.12], [-6.13, -0.0, 24.94], [-6.13, 3.54, 24.94], [-3.06, 1.77, 26.75], [-6.09, 3.53, 28.48], [-6.12, 0.01, 31.13], [-3.07, 1.8, 30.39], [-6.11, 3.56, 31.69], [-9.19, -1.77, 6.82], [-9.19, 5.31, 8.66], [-6.12, -3.53, 8.58], [-0.0, 3.54, 10.46], [-6.13, -3.54, 12.27], [0.0, 0.0, 14.08], [-0.0, 3.54, 14.08], [-6.13, -3.54, 15.9], [-0.0, 3.54, 17.7], [0.0, 0.0, 19.51], [-6.13, -3.54, 19.51], [-0.0, 3.54, 21.33], [-6.13, -3.54, 23.12], [0.0, 0.0, 24.94], [-0.0, 3.54, 24.94], [-6.13, -3.54, 26.75], [-0.02, 3.53, 28.48], [-9.18, -5.27, 31.1], [-6.12, -3.51, 30.44], [-0.02, 3.54, 31.7], [-3.06, 8.85, 6.82], [-3.06, 5.31, 8.66], [-9.19, 1.77, 8.58], [-3.07, -1.77, 10.46], [-0.0, 7.08, 12.27], [-3.06, 5.31, 14.08], [-3.06, 8.85, 14.08], [-0.0, 7.08, 15.9], [-3.06, 8.85, 17.7], [-3.06, 5.31, 19.51], [-0.0, 7.08, 19.51], [-3.06, 8.85, 21.33], [-0.0, 7.08, 23.12], [-3.06, 5.31, 24.94], [-3.06, 8.85, 24.94], [-0.0, 7.08, 26.75], [-3.09, -1.73, 28.48], [-3.08, 5.34, 31.11], [-9.19, 1.79, 30.61], [-3.04, -1.7, 31.7], [-8.46, 4.7, 43.58], [-8.93, -4.28, 41.26], [-7.28, 5.93, 38.94], [-8.51, 4.69, 36.66], [-8.92, -4.25, 34.34], [-5.63, 5.52, 43.58], [-6.1, -3.47, 41.26], [-4.45, 6.74, 38.94], [-5.61, 5.57, 36.64], [-6.1, -3.47, 33.5], [-6.34, 2.66, 43.58], [-6.81, 4.29, 41.26], [-5.16, 3.88, 38.94], [-6.34, 2.65, 36.6], [-6.84, 4.41, 34.46], [-2.8, 6.33, 43.58], [-3.27, 7.96, 41.26], [-1.63, 7.56, 38.94], [-2.76, 6.3, 36.66], [-3.37, 7.87, 34.46], [-3.51, 3.47, 43.58], [-3.98, 5.11, 41.26], [-2.33, 4.7, 38.94], [-3.53, 3.46, 36.64], [-4.02, 5.09, 34.35], [-4.22, 0.62, 43.58], [-4.69, 2.25, 41.26], [-3.04, 1.84, 38.94], [-4.19, 0.61, 36.63], [-4.67, 2.2, 34.27], [-9.17, 1.84, 43.58], [-0.44, 8.78, 41.26], [-7.99, 3.07, 38.94], [-9.17, 1.84, 36.58], [-0.43, 8.78, 34.2], [-0.68, 4.29, 43.58], [-1.15, 5.92, 41.26], [-8.7, 0.21, 38.94], [-0.68, 4.3, 36.6], [-1.16, 5.94, 34.18], [-1.39, 1.43, 43.58], [-1.86, 3.06, 41.26], [-0.21, 2.66, 38.94], [-1.39, 1.46, 36.63], [-1.91, 3.07, 34.3], [-2.1, 9.19, 43.58], [-2.56, 0.21, 41.26], [-0.92, -0.2, 38.94], [-2.09, 9.19, 36.6], [-2.54, 0.24, 34.27], [-7.05, -0.2, 43.58], [-7.51, 1.43, 41.26], [-5.87, 1.03, 38.94], [-7.03, -0.15, 36.66], [-7.53, 1.42, 34.2], [-7.75, -3.06, 43.58], [-8.22, -1.43, 41.26], [-6.58, -1.83, 38.94], [-7.71, -3.1, 36.65], [-8.11, -1.45, 34.46], [-4.93, -2.24, 43.58], [-5.39, -0.61, 41.26], [-3.75, -1.01, 38.94], [-4.98, -2.25, 36.65], [-5.37, -0.64, 34.35]], "relaxed_positions_A": [[-6.12, 3.54, 6.82], [-6.12, 0.0, 8.66], [-3.06, 1.77, 8.58], [-6.13, 3.54, 10.46], [-3.06, 1.77, 12.27], [-6.13, 0.0, 14.08], [-6.13, 3.54, 14.08], [-3.06, 1.77, 15.9], [-6.13, 3.54, 17.7], [-6.13, 0.0, 19.51], [-3.06, 1.77, 19.51], [-6.13, 3.54, 21.33], [-3.06, 1.77, 23.12], [-6.13, 0.0, 24.94], [-6.13, 3.54, 24.94], [-3.06, 1.77, 26.75], [-6.09, 3.52, 28.45], [-6.13, 0.02, 31.13], [-3.06, 1.79, 30.35], [-6.08, 3.56, 31.67], [-9.19, -1.77, 6.82], [-9.19, 5.31, 8.66], [-6.12, -3.53, 8.58], [-0.0, 3.54, 10.46], [-6.13, -3.54, 12.27], [0.0, 0.0, 14.08], [0.0, 3.54, 14.08], [-6.13, -3.54, 15.9], [0.0, 3.54, 17.7], [0.0, 0.0, 19.51], [-6.13, -3.54, 19.51], [0.0, 3.54, 21.33], [-6.13, -3.54, 23.12], [0.0, 0.0, 24.94], [0.0, 3.54, 24.94], [-6.13, -3.54, 26.75], [-0.03, 3.53, 28.45], [-9.18, -5.27, 31.1], [-6.12, -3.5, 30.48], [-0.04, 3.54, 31.67], [-3.06, 8.85, 6.82], [-3.06, 5.31, 8.66], [-9.19, 1.77, 8.58], [-3.07, -1.77, 10.46], [0.0, 7.08, 12.27], [-3.06, 5.31, 14.08], [-3.06, 8.85, 14.08], [0.0, 7.08, 15.9], [-3.06, 8.85, 17.7], [-3.06, 5.31, 19.51], [0.0, 7.08, 19.51], [-3.06, 8.85, 21.33], [0.0, 7.08, 23.12], [-3.06, 5.31, 24.94], [-3.06, 8.85, 24.94], [0.0, 7.08, 26.75], [-3.08, -1.72, 28.45], [-3.07, 5.34, 31.12], [-9.19, 1.8, 30.63], [-3.05, -1.68, 31.67], [-8.46, 4.69, 43.56], [-8.93, -4.29, 41.24], [-7.28, 5.92, 38.91], [-8.5, 4.68, 36.64], [-8.93, -4.25, 34.34], [-5.63, 5.51, 43.56], [-6.1, -3.48, 41.24], [-4.45, 6.73, 38.91], [-5.61, 5.57, 36.62], [-6.11, -3.47, 33.58], [-6.34, 2.65, 43.56], [-6.81, 4.28, 41.24], [-5.16, 3.88, 38.91], [-6.34, 2.66, 36.6], [-6.86, 4.4, 34.45], [-2.8, 6.32, 43.56], [-3.27, 7.96, 41.24], [-1.62, 7.55, 38.91], [-2.76, 6.29, 36.63], [-3.35, 7.88, 34.45], [-3.51, 3.47, 43.56], [-3.98, 5.1, 41.24], [-2.33, 4.69, 38.91], [-3.52, 3.46, 36.62], [-4.03, 5.1, 34.34], [-4.22, 0.61, 43.56], [-4.68, 2.24, 41.24], [-3.04, 1.83, 38.91], [-4.19, 0.6, 36.62], [-4.68, 2.22, 34.31], [-9.17, 1.83, 43.56], [-0.44, 8.77, 41.24], [-7.99, 3.06, 38.91], [-9.16, 1.84, 36.58], [-0.45, 8.78, 34.23], [-0.68, 4.28, 43.56], [-1.15, 5.91, 41.24], [-8.7, 0.2, 38.91], [-0.67, 4.29, 36.6], [-1.16, 5.94, 34.22], [-1.39, 1.42, 43.56], [-1.86, 3.06, 41.24], [-0.21, 2.65, 38.91], [-1.39, 1.45, 36.62], [-1.9, 3.09, 34.31], [-2.1, 9.18, 43.56], [-2.56, 0.2, 41.24], [-0.92, -0.21, 38.91], [-2.09, 9.18, 36.59], [-2.54, 0.25, 34.29], [-7.04, -0.21, 43.56], [-7.51, 1.42, 41.24], [-5.87, 1.02, 38.91], [-7.03, -0.15, 36.64], [-7.53, 1.43, 34.23], [-7.75, -3.07, 43.56], [-8.22, -1.44, 41.24], [-6.57, -1.84, 38.91], [-7.7, -3.1, 36.61], [-8.13, -1.43, 34.44], [-4.92, -2.25, 43.56], [-5.39, -0.62, 41.24], [-3.75, -1.02, 38.91], [-4.97, -2.26, 36.62], [-5.38, -0.63, 34.35]], "largest_force_eV_per_A": 0.037}, "notes_on_the_results": {"warnings": ["Spin–orbit coupling may close or invert K₃Bi's gap, so its edges may be out by a few tenths of an eV.", "The Fermi level has reached r²SCAN's own conduction band, whose carriers hold it back, so the barriers are less sure. The edges are read just behind the relaxed atoms.", "A negative barrier's size isn't reliable, since the edges were corrected after the charge had settled, and the k-mesh misses the band's extremum. It means that there is little or no barrier, and that the other is about the gap.", "The comparison with measurements had no search of the whole zone, and took every spin–orbit shift from r²SCAN, so it doesn't test how the edges of K₃Bi are found here."]}, "run_times": ["structure search with the learned potential PET-MAD and D3 (125 atoms): 110 s on 16 vCPUs (Intel Xeon).", "r²SCAN+rVV10 potentials and edges of a bulk crystal in our DFT code (8 atoms): 8 s on 16 vCPUs (AMD EPYC).", "HSE06 band edges of a bulk crystal in our DFT code (8 atoms): 17 s on 16 vCPUs (AMD EPYC).", "r²SCAN+rVV10 relaxation of a slab in our DFT code, 3 runs (60 to 125 atoms): 34 to 232 s each on 16 vCPUs (AMD EPYC).", "r²SCAN+rVV10 single point of a slab in our DFT code (125 atoms): 287 s on 60 vCPUs (AMD EPYC).", "r²SCAN+rVV10 single point of a slab in our DFT code, 2 runs (60 to 65 atoms): 90 to 108 s each on 16 vCPUs (AMD EPYC).", "HSE06 band edges of K₃Bi, at listed points and over the zone, in our DFT code (8 atoms): 13 s on 16 vCPUs (Intel Xeon).", "HSE06 band edges of K₃Bi over the zone, without and with spin–orbit coupling, each started from r²SCAN, in our DFT code (8 atoms): 55 s on 16 vCPUs (Intel Xeon)."]}